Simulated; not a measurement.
{"material": "Fm-3m Co₂MnSi(110) on I-42m Cu₂CdGeSe₄(001)", "family": "metals on semiconductors and insulators", "design": {"substrate": "Cu2CdGeSe4", "film": "Co2MnSi", "fit": 1}, "method": "One abrupt interface between two stoichiometric slabs in vacuum, at 0 K, with the film strained to the substrate. Indices are on the axes of each space group's standard setting. Each crystal was relaxed beforehand in r²SCAN+rVV10 in VASP. The learned potential PET-MAD ranked its faces and endings, and with D3 chose the arrangement, and but for magnetic metals and some other magnets set the film's thinning and inner displacements and each slab's far face, which DFT holds as they are. r²SCAN+rVV10 in our DFT code (PAW, 480 eV, dipole correction) relaxed up to 6 Å on each side of the interface, and the same atoms of each slab alone, for up to three pairs of endings. The values are those of the pair with the highest work of separation less the cost of its two cuts, which is the potential's less what the bare slabs gain in DFT. Band edges are those of the unstrained bulk crystals in HSE06, plus any spin–orbit shift from r²SCAN in VASP, lined up by the atoms' potentials in each slab's middle, and followed to the interface along any field there.", "check_against_measurements": {"summary": "The barriers were compared with published measurements on 249 pairs, whatever face was measured and with a pair's two barriers related by its measured gap, and were 0.45 eV off for electrons and 0.53 for holes (root mean square), with the largest misses on wide gaps. Their differences between two substrates under one metal beat predicting none, though for electrons only narrowly without the gaps of over 5 eV, but those between two metals on one substrate didn't: they were 0.44 eV off against 0.38, though 70% of those measured at 0.2 eV or more had the right sign. The works were compared with those of 62 pairs, mostly from liquid drops on ceramics or glass and then raised by 28% (the median by which the solid metals' calculated surface energies exceed their liquids' measured surface tensions), and were 0.76 J/m² too high on average, most of all on nitrides, SiC and diamond, and their differences were worse than predicting none (1.04 against 0.54 J/m²). The dipole is unchecked. Where two metals' barriers were calculated to differ by 0.65 eV or more, the measured difference was typically a third of that, so a ranking of metals is the calculation's, and may not hold in real contacts. The 25 electron barriers that were calculated at 0.6 eV or less, with 1.5 eV or more for holes, were 0.5 eV too low on average. About a fifth of the library was added after this comparison: most of its magnets, ordered alloys and semimetals, every crystal of over 24 atoms, and those with Pr, Nd or a noble gas. Eleven electron barriers with those metals, seven of them Cr's, were then 0.77 eV off, or 0.43 without Cr on BN, which was 2.2 eV too low. Three more were stopped unfinished.", "properties": {"electron barrier": {"bar": "missed, with an error in a change of substrate of 0.63 eV, against a bar of 0.40 and 1.31 for predicting no change", "least_change_taken_as_resolved": "0.65 eV"}, "hole barrier": {"bar": "missed, with an error in a change of substrate of 0.80 eV, against a bar of 0.40 and 1.71 for predicting no change", "least_change_taken_as_resolved": "0.8 eV"}}, "failed": {"a barrier's change between two metals on one substrate": "an error of 0.44 eV, against a bar of 0.40 and 0.38 for predicting no change", "work of separation": "an error in a change of 1.04 J/m², against a bar of 0.45 and 0.54 for predicting no change"}}, "warnings": ["Nothing tests how far the two crystals would react in time, or whether this interface could be grown. Other faces, endings or oxygen contents can give very different values."], "caution": "Some of these results are doubtful; see the notes after them.", "substrate": {"formula": "Cu2CdGeSe4", "space_group": "I-42m", "lattice_lengths_A": [5.754, 5.754, 11.037], "face": "(001)", "cells_in_the_ending": 1, "outer_planes_before_relaxing": "Cu, Se₂ at 1.3 Å, CdGe at 2.8 Å (the cut goes through a plane of Cu₂, and leaves it partly filled, with Cu)", "on_the_relaxed_bare_face": "each element's outermost atom lies at a depth of 0.0 Å for Cu, 0.1 Å for Se, 1.5 Å for Cd and 1.6 Å for Ge", "hse06_gap_eV": 0.83, "r2scan_rvv10_gap_without_spin_orbit_coupling_eV": 0.17, "spin_orbit_coupling_included": true, "bare_ionisation_energy_eV": 5.3, "bare_electron_affinity_eV": 4.47}, "film": {"formula": "Co2MnSi", "space_group": "Fm-3m", "lattice_lengths_A": [5.573, 5.573, 5.573], "face": "(110)", "cells_in_the_ending": 1, "outer_planes_before_relaxing": "Co₂MnSi, Co₂MnSi at 2.0 Å", "on_the_relaxed_bare_face": "each element's outermost atom lies at a depth of 0.0 Å for Mn, 0.1 Å for Co and 0.2 Å for Si", "note": "The lattice lengths are the unstrained crystal's, and the bare levels the strained film's.", "bare_work_function_eV": 4.82}, "fit": "3 cells of Co₂MnSi(110) on 2 of Cu₂CdGeSe₄(001), with [001] along [100], in 66.2 Å² and 136 atoms; the film is strained by +3.2% and −2.7% in the plane and −0.3% along its normal", "values": {"electron_barrier_eV": 0.25, "hole_barrier_eV": 0.58, "work_of_separation_J_per_m2": 1.5, "shortest_distance_across_A": 2.28, "interface_dipole_eV": 0.1}, "standard_errors": {"electron_barrier_eV": 0.2, "hole_barrier_eV": 0.2, "interface_dipole_eV": 0.2}, "definitions": {"electron_barrier_eV": "The substrate's conduction edge less the Fermi level.", "hole_barrier_eV": "The Fermi level less the substrate's valence edge.", "work_of_separation_J_per_m2": "The energy to part the interface into two relaxed slabs, with the film still strained.", "shortest_distance_across_A": "The shortest distance between an atom of the substrate and one of the film.", "interface_dipole_eV": "How far joining raises the film's levels against the substrate's, from where a common vacuum level puts them.", "standard_errors": "Rough allowances for tied endings, a field in a slab, charge in r²SCAN's bands or a semimetal's gap on the k-mesh. They aren't statistical, and leave out the method's own error."}, "search": ["the learned potential PET-MAD, with D3's dispersion, relaxed 32 placings, and has a work of separation of 1.45 J/m² for this one", "Cu₂CdGeSe₄ ends, before relaxing and in one cell of its face, in Cu, Se₂ at 1.3 Å, CdGe at 2.8 Å (the cut goes through a plane of Cu₂, and leaves it partly filled, with Cu)", "Co₂MnSi ends, before relaxing and in one cell of its face, in Co₂MnSi, Co₂MnSi at 2.0 Å", "the potential has no spin, and was given Ni in place of Co", "in the search, ferromagnetic Co₂MnSi kept its bulk's structure throughout"], "other_endings": [], "bonding": "shortest distance across 2.28 Å (Si–Cu, the film's atom first); contacts within 1.17 times their covalent radii and 0.7 Å of both atoms' shortest: Si–Cu 3.0 per nm² at 2.28–2.40 Å, Co–Se 9.1 per nm² at 2.32–2.46 Å, Mn–Se 9.1 per nm² at 2.43–2.70 Å, Co–Cu 4.5 per nm² at 2.54–2.59 Å, Mn–Cu 1.5 per nm² at 2.90 Å", "structure": {"cell_A": [[5.754, 0.0, 0.0], [0.0, 11.508, 0.0], [0.0, 0.0, 44.8]], "symbols": "Cu Se Se Cd Ge Se Se Cu Cu Se Se Cd Ge Se Se Cu Cu Se Se Cd Ge Se Se Cu Cu Se Se Cd Ge Se Se Cu Cu Se Se Cd Ge Se Se Cu Cu Se Se Cd Ge Se Se Cu Cu Se Se Cd Ge Se Se Cu Cu Se Se Cd Ge Se Se Cu Co Co Mn Si Co Co Mn Si Co Co Mn Si Co Co Mn Si Co Co Mn Si Co Co Mn Si Co Co Mn Si Co Co Mn Si Co Co Mn Si Co Co Mn Si Co Co Mn Si Co Co Mn Si Co Co Mn Si Co Co Mn Si Co Co Mn Si Co Co Mn Si Co Co Mn Si Co Co Mn Si", "substrate_atoms": 64, "positions_from_the_learned_potential_A": [[2.88, 0.01, 6.55], [1.17, 4.33, 6.6], [4.6, 1.44, 6.6], [2.87, 2.88, 8.05], [5.75, 11.51, 8.13], [4.41, 4.42, 9.62], [1.34, 1.33, 9.62], [5.75, 2.88, 10.87], [2.88, 5.75, 10.87], [4.2, 1.55, 12.13], [1.55, 4.2, 12.13], [0.0, 0.0, 13.62], [2.88, 2.88, 13.62], [1.55, 1.55, 15.12], [4.2, 4.2, 15.12], [2.88, 0.0, 16.38], [0.0, 2.88, 16.38], [1.33, 4.43, 17.65], [4.43, 1.33, 17.65], [2.88, 2.88, 19.14], [0.0, 0.0, 19.14], [4.43, 4.43, 20.64], [1.33, 1.33, 20.64], [5.72, 2.83, 21.85], [2.89, 5.78, 21.91], [4.25, 1.52, 23.19], [1.44, 4.24, 23.07], [5.73, 11.39, 24.81], [2.94, 3.06, 24.5], [0.46, 2.69, 26.46], [1.41, 5.84, 26.66], [3.26, 4.17, 26.47], [2.88, 5.77, 6.55], [1.17, 10.08, 6.6], [4.6, 7.19, 6.6], [2.87, 8.63, 8.05], [5.75, 5.75, 8.13], [4.41, 10.18, 9.62], [1.34, 7.08, 9.62], [5.75, 8.63, 10.87], [2.88, 11.51, 10.87], [4.2, 7.3, 12.13], [1.55, 9.96, 12.13], [0.0, 5.75, 13.62], [2.88, 8.63, 13.62], [1.55, 7.3, 15.12], [4.2, 9.96, 15.12], [2.88, 5.75, 16.38], [0.0, 8.63, 16.38], [1.33, 10.18, 17.65], [4.43, 7.08, 17.65], [2.88, 8.63, 19.14], [0.0, 5.75, 19.14], [4.43, 10.18, 20.64], [1.33, 7.08, 20.64], [5.73, 8.59, 21.97], [2.9, 0.03, 21.9], [4.28, 7.17, 23.29], [1.61, 9.96, 23.15], [5.15, 5.0, 24.78], [3.43, 9.06, 24.45], [1.4, 9.02, 26.7], [2.45, 0.56, 26.41], [4.18, 10.05, 26.44], [5.74, 3.59, 38.25], [2.86, 3.59, 38.25], [4.3, 5.5, 38.25], [1.42, 5.5, 38.25], [2.86, 5.5, 36.29], [5.74, 5.5, 36.29], [1.42, 3.59, 36.29], [4.3, 3.59, 36.29], [5.74, 3.59, 34.33], [2.86, 3.59, 34.33], [4.3, 5.5, 34.33], [1.42, 5.5, 34.33], [2.86, 5.5, 32.36], [5.74, 5.5, 32.36], [1.42, 3.59, 32.36], [4.3, 3.59, 32.36], [5.74, 3.59, 30.4], [2.86, 3.59, 30.4], [4.3, 5.5, 30.4], [1.42, 5.5, 30.4], [2.86, 5.5, 28.43], [5.74, 5.5, 28.43], [1.42, 3.59, 28.43], [4.3, 3.59, 28.43], [5.74, 7.42, 38.25], [2.86, 7.42, 38.25], [4.3, 9.34, 38.25], [1.42, 9.34, 38.25], [2.86, 9.34, 36.29], [5.74, 9.34, 36.29], [1.42, 7.42, 36.29], [4.3, 7.42, 36.29], [5.74, 7.42, 34.33], [2.86, 7.42, 34.33], [4.3, 9.34, 34.33], [1.42, 9.34, 34.33], [2.86, 9.34, 32.36], [5.74, 9.34, 32.36], [1.42, 7.42, 32.36], [4.3, 7.42, 32.36], [5.74, 7.42, 30.4], [2.86, 7.42, 30.4], [4.3, 9.34, 30.4], [1.42, 9.34, 30.4], [2.86, 9.34, 28.43], [5.74, 9.34, 28.43], [1.42, 7.42, 28.43], [4.3, 7.42, 28.43], [5.74, 11.26, 38.25], [2.86, 11.26, 38.25], [4.3, 1.67, 38.25], [1.42, 1.67, 38.25], [2.86, 1.67, 36.29], [5.74, 1.67, 36.29], [1.42, 11.26, 36.29], [4.3, 11.26, 36.29], [5.74, 11.26, 34.33], [2.86, 11.26, 34.33], [4.3, 1.67, 34.33], [1.42, 1.67, 34.33], [2.86, 1.67, 32.36], [5.74, 1.67, 32.36], [1.42, 11.26, 32.36], [4.3, 11.26, 32.36], [5.74, 11.26, 30.4], [2.86, 11.26, 30.4], [4.3, 1.67, 30.4], [1.42, 1.67, 30.4], [2.86, 1.67, 28.43], [5.74, 1.67, 28.43], [1.42, 11.26, 28.43], [4.3, 11.26, 28.43]], "relaxed_positions_A": [[2.88, 0.01, 6.55], [1.17, 4.33, 6.6], [4.6, 1.44, 6.6], [2.87, 2.88, 8.05], [5.75, 11.51, 8.13], [4.41, 4.42, 9.62], [1.34, 1.33, 9.62], [5.75, 2.88, 10.87], [2.88, 5.75, 10.87], [4.2, 1.55, 12.13], [1.55, 4.2, 12.13], [0.0, 0.0, 13.62], [2.88, 2.88, 13.62], [1.55, 1.55, 15.12], [4.2, 4.2, 15.12], [2.88, 0.0, 16.38], [0.0, 2.88, 16.38], [1.33, 4.43, 17.65], [4.43, 1.33, 17.65], [2.88, 2.88, 19.14], [0.0, 0.0, 19.14], [4.43, 4.43, 20.64], [1.33, 1.33, 20.64], [5.74, 2.87, 21.81], [2.84, 5.73, 21.93], [4.28, 1.56, 23.11], [1.48, 4.15, 23.11], [5.97, 11.76, 24.84], [3.03, 2.99, 24.62], [0.13, 2.7, 26.37], [1.59, 5.86, 26.6], [3.81, 4.14, 26.51], [2.88, 5.77, 6.55], [1.17, 10.08, 6.6], [4.6, 7.19, 6.6], [2.87, 8.63, 8.05], [5.75, 5.75, 8.13], [4.41, 10.18, 9.62], [1.34, 7.08, 9.62], [5.75, 8.63, 10.87], [2.88, 11.51, 10.87], [4.2, 7.3, 12.13], [1.55, 9.96, 12.13], [0.0, 5.75, 13.62], [2.88, 8.63, 13.62], [1.55, 7.3, 15.12], [4.2, 9.96, 15.12], [2.88, 5.75, 16.38], [0.0, 8.63, 16.38], [1.33, 10.18, 17.65], [4.43, 7.08, 17.65], [2.88, 8.63, 19.14], [0.0, 5.75, 19.14], [4.43, 10.18, 20.64], [1.33, 7.08, 20.64], [5.7, 8.57, 21.99], [2.89, 0.01, 21.92], [4.17, 7.23, 23.3], [1.55, 10.0, 23.18], [5.38, 5.28, 24.68], [3.44, 9.23, 24.48], [1.45, 9.25, 26.64], [2.77, 0.86, 26.16], [4.22, 10.33, 26.46], [5.78, 3.72, 38.26], [2.9, 3.72, 38.26], [4.34, 5.64, 38.26], [1.46, 5.64, 38.26], [2.9, 5.64, 36.29], [5.78, 5.64, 36.29], [1.46, 3.72, 36.29], [4.34, 3.72, 36.29], [5.78, 3.72, 34.33], [2.9, 3.72, 34.33], [4.34, 5.64, 34.33], [1.46, 5.64, 34.33], [2.91, 5.63, 32.36], [5.77, 5.64, 32.37], [1.45, 3.72, 32.39], [4.34, 3.72, 32.37], [5.83, 3.72, 30.4], [2.84, 3.72, 30.42], [4.35, 5.64, 30.42], [1.46, 5.64, 30.4], [3.02, 5.64, 28.44], [5.66, 5.64, 28.35], [1.5, 3.7, 28.22], [4.32, 3.69, 28.69], [5.78, 7.56, 38.26], [2.9, 7.56, 38.26], [4.34, 9.48, 38.26], [1.46, 9.48, 38.26], [2.9, 9.48, 36.29], [5.78, 9.48, 36.29], [1.46, 7.56, 36.29], [4.34, 7.56, 36.29], [5.78, 7.56, 34.33], [2.9, 7.56, 34.33], [4.34, 9.48, 34.33], [1.46, 9.48, 34.33], [2.91, 9.48, 32.36], [5.77, 9.48, 32.36], [1.46, 7.56, 32.38], [4.34, 7.56, 32.38], [5.8, 7.56, 30.42], [2.87, 7.55, 30.42], [4.34, 9.48, 30.43], [1.46, 9.47, 30.4], [2.94, 9.46, 28.47], [5.69, 9.47, 28.42], [1.45, 7.54, 28.37], [4.33, 7.58, 28.58], [5.78, 11.4, 38.26], [2.9, 11.4, 38.26], [4.34, 1.81, 38.26], [1.46, 1.81, 38.26], [2.9, 1.81, 36.29], [5.78, 1.81, 36.29], [1.46, 11.4, 36.29], [4.34, 11.4, 36.29], [5.78, 11.4, 34.33], [2.9, 11.4, 34.33], [4.34, 1.81, 34.33], [1.46, 1.81, 34.33], [2.89, 1.8, 32.37], [5.77, 1.8, 32.36], [1.46, 11.39, 32.38], [4.34, 11.39, 32.37], [5.83, 11.39, 30.39], [2.86, 11.39, 30.39], [4.32, 1.79, 30.44], [1.47, 1.8, 30.36], [2.96, 1.8, 28.43], [5.71, 1.8, 28.5], [1.46, 11.42, 28.2], [4.35, 11.39, 28.6]], "largest_force_eV_per_A": 0.07}, "notes_on_the_results": {"known_limit": "Against measurements of liquid metals on crystals with a gap, this method's works of separation did worse than predicting no change. They are those of ideal, clean faces, and can be many times the measured ones, above all on diamond, SiC and nitrides. Our DFT code often warns that a k-mesh, which is shifted off Γ, lacks the crystal's symmetry. For 107 bulk crystals with that warning, the HSE06 gaps were within 0.1 eV of VASP's. Its effect on the slabs is untested. ", "warnings": ["Cu₂CdGeSe₄'s bare levels, and so the dipole, are those of its partly filled plane, and may be far from a real surface's. So may the line-up, where the crystals hardly bond.", "The Fermi level has reached r²SCAN's own conduction band, whose carriers hold it back, so the barriers are less sure. The edges are read just behind the relaxed atoms.", "The joined cell has rearranged, moving an atom of Se in Cu₂CdGeSe₄ by 3.1 Å, and another search could end elsewhere."]}, "run_times": ["structure search with the learned potential PET-MAD and D3 (136 atoms): 284 s on 16 vCPUs (AMD EPYC).", "r²SCAN+rVV10 potentials and edges of a bulk crystal in our DFT code (8 atoms): 15 s on 16 vCPUs (AMD EPYC).", "HSE06 band edges of a bulk crystal in our DFT code (8 atoms): 19 s on 16 vCPUs (AMD EPYC).", "r²SCAN+rVV10 relaxation of a slab in our DFT code, 4 runs (64 to 136 atoms): 107 to 3,823 s each on 16 vCPUs (AMD EPYC, Intel Xeon).", "r²SCAN+rVV10 single point of a slab in our DFT code (136 atoms): 734 s on 60 vCPUs (AMD EPYC).", "r²SCAN+rVV10 single point of a slab in our DFT code, 2 runs (64 to 72 atoms): 139 to 238 s each on 16 vCPUs (AMD EPYC)."]}